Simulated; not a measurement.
{"series": "Local modes of N_O–Si_Zr in monoclinic ZrO₂, by charge", "what_changes": "the charge", "about": "These values are gathered from the members' own records, and the series may have further members that aren't given here. A pair of members is compared in the methods that have both. The methods disagree on it if two put it in opposite orders, each by more than any stated margin, and it's otherwise too close to tell if one is within that margin. Signs are counted likewise. A percentage is null where the mean size is within the margin. Agreement between methods doesn't show that they're right.", "quantities": [{"quantity": "the harmonic wavenumber of the highest local vibrational mode of the defect's light atoms and their neighbours, in cm⁻¹", "methods_and_checks": ["Plane-wave PAW DFT in VASP, by finite displacements, in cells of 64 to 224 sites. Each method relaxes the defect itself, on one fixed lattice. A mode counts as local only outside the host's phonon bands, so a defect with none may still vibrate faster than one whose mode lies in a gap between them. Another method's value is for the mode that is highest in r²SCAN, though it may not be that method's own highest. It's r²SCAN's value times their ratio, which may be from a smaller cell or fewer k-points. A small v is a vacancy. For modes of heavier atoms, r²SCAN passed a check against 45 measured lines in semiconductors, with none in an oxide. It found no mode for one. Its harmonic values of the rest were 2.0% off on average and 9% at worst, and its changes between defects in one host were 8% off, with the right sign in 269 of the 270 that were over 3%. HSE06 was about 2% off, and PBEsol and RPBE 3 to 4% too low."], "members": [{"member": "-1", "note": "In r²SCAN it lies 8% above the host's phonon bands. The light atom with the largest share is Si (28%), which is nearest to O at 1.65 Å and O at 1.67 Å.", "r²SCAN": 868.0, "HSE06": 876.0, "PBEsol": 838.0, "RPBE": 839.0}, {"member": "+2", "note": "In r²SCAN it lies 31% above the host's phonon bands. The light atom with the largest share is N (50%), which is nearest to O at 1.37 Å and Si at 1.83 Å.", "r²SCAN": 1057.0, "HSE06": 1138.0, "PBEsol": 1084.0, "RPBE": 1039.0}, {"member": "+3", "note": "In r²SCAN it lies 25% above the host's phonon bands. The light atom with the largest share is N (58%), which is nearest to O at 1.41 Å and O at 1.45 Å.", "r²SCAN": 1011.0, "HSE06": 1066.0, "PBEsol": 997.0, "RPBE": 981.0}], "agreement": {"margin": 10.0, "all methods": {"on_each_member's_sign": {"agree": 3, "disagree": 0}, "on_each_pair's_order": {"agree": 3, "disagree": 0}}, "HSE06 against r²SCAN": {"on_each_member's_sign": {"agree": 3, "disagree": 0}, "on_each_pair's_order": {"agree": 3, "disagree": 0}, "mean_difference": 48.0, "mean_absolute_difference_as_percent_of_the_mean_size": 4.9, "mean_absolute_difference_in_changes_between_members_as_percent_of_their_mean_size": 38.6}, "PBEsol against r²SCAN": {"on_each_member's_sign": {"agree": 3, "disagree": 0}, "on_each_pair's_order": {"agree": 3, "disagree": 0}, "mean_difference": -5.67, "mean_absolute_difference_as_percent_of_the_mean_size": 2.4, "mean_absolute_difference_in_changes_between_members_as_percent_of_their_mean_size": 30.2}, "RPBE against r²SCAN": {"on_each_member's_sign": {"agree": 3, "disagree": 0}, "on_each_pair's_order": {"agree": 3, "disagree": 0}, "mean_difference": -25.7, "mean_absolute_difference_as_percent_of_the_mean_size": 2.6, "mean_absolute_difference_in_changes_between_members_as_percent_of_their_mean_size": 6.3}}}]}